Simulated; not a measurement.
{"property": "energy of slip along a plane", "host": "Os", "host_structure": "hcp", "slip": "slip by 1/3[-1 2 -1 0] on (1 0 -1 0)", "condition": "+2% of biaxial strain", "series": ["The slip by 1/3[-1 2 -1 0] on (1 0 -1 0) in hcp Os, by biaxial strain"], "definition": "It's the generalised stacking-fault energy: the excess over the perfect crystal, for each unit of area, as the crystal above a plane slips on that below. Its highest value is the unstable fault energy, and isn't a dislocation's Peierls barrier. On the straight path the atoms and the cell relax only along the normal. Its second half mirrors its first. On the free path they also relax sideways, at right angles to the vector. No atom relaxes along the vector, and the plane keeps its smallest cell, so a lower route may exist. The strain lies in the fault's plane, and the crystal is free along the normal.", "method": "r²SCAN, with plane waves and PAW, in a leaning periodic cell of 18 atoms with no vacuum, and one slip plane in its 21 Å. The learned potential PET-MAD mapped 121 shifts, up to 1.0 Å to either side of the straight path, in the unstrained neutral crystal. Its lowest route gave the free path's starts. The plane waves faded out smoothly about a cutoff of 540 eV, with Gaussian smearing of 0.2 eV, and energies are taken to zero width. It was relaxed on 16×11×2 k-points, and its energy is on 31×20×4. The DFT code's search for lower electronic states ran on each final structure, and included magnetic ones. PBEsol, RPBE and LDA repeated the highest points as single points on r²SCAN's structures, at 330, 330 and 330 eV. The structures were scaled by 0.997 for PBEsol, 1.010 for RPBE and 0.992 for LDA, which brings the pure host to that functional's own volume. There is no spin–orbit coupling, and no vibration or temperature. Neighbours are listed out to 3.26 Å, or to 1.22 times the nearest one's distance if that is more.", "known_errors": "The energy of slip hasn't been checked against measurements. Cells half as long again moved six curves' tops by 0.3% on average. A search on a wider grid, with about four times the points, found no lower unbroken path for any of 20 curves drawn at random. The effect of strain or of carriers hasn't been checked against measurements.", "doubts": ["Some of these results are doubtful; see the notes after them."], "geometry_r2SCAN": {"vector_in_the_printed_cells_ang": [-2.793, 0.0, 0.0], "its_length_ang": 2.793, "gap_between_the_atomic_planes_ang": 1.57}, "straight_path": {"highest_energy_mJ_per_m2": {"r2SCAN": 1708, "PBEsol": 1740, "RPBE": 1555, "LDA": 1777}, "agreement": "The methods agree on the sign. They span 222, or 13% of their mean size.", "its_share_of_the_vector": 0.44, "steepest_slope_r2SCAN_GPa": 24.4, "curve_r2SCAN": {"share_of_the_vector": [0.1, 0.2, 0.3, 0.4, 0.44, 0.5], "energy_mJ_per_m2": [328, 983, 1507, 1699, 1708, 1703], "restoring_stress_GPa": [20.76, 23.03, 12.86, 2.06, -0.05, 0.0], "expansion_along_the_normal_ang": [0.03, 0.09, 0.16, 0.2, 0.21, 0.22], "shortest_distance_across_the_plane_ang": ["Os–Os 2.64", "Os–Os 2.62", "Os–Os 2.62", "Os–Os 2.60", "Os–Os 2.59", "Os–Os 2.58"]}, "at_the_highest_point_r2SCAN": {"on_the_coarser_mesh_mJ_per_m2": 1701, "nearest_inequivalent_atoms": [{"element": "Os", "height_ang": -4.0, "neighbours_ang": "2 Os at 2.666, 2 Os at 2.708, 4 Os at 2.725, 2 Os at 2.740, 2 Os at 2.793", "bader_charge_e": 0.0}, {"element": "Os", "height_ang": -3.21, "neighbours_ang": "2 Os at 2.653, 4 Os at 2.725, 2 Os at 2.743, 2 Os at 2.749, 2 Os at 2.793", "bader_charge_e": 0.01}, {"element": "Os", "height_ang": -1.73, "neighbours_ang": "1 Os at 2.588, 2 Os at 2.653, 2 Os at 2.666, 4 Os at 2.752, 2 Os at 2.793", "bader_charge_e": 0.0}, {"element": "Os", "height_ang": -0.85, "neighbours_ang": "1 Os at 2.588, 2 Os at 2.743, 4 Os at 2.752, 2 Os at 2.793, 2 Os at 3.042, 2 Os at 3.192", "bader_charge_e": 0.0}], "cell_ang": [[2.793, 0.0, 0.0], [0.0, 4.404, 0.0], [0.168, 0.0, 21.309]], "atoms_ang": ["Os 2.793 3.303 0.747", "Os 1.396 1.101 1.521", "Os 1.396 3.303 3.081", "Os 2.793 1.101 3.862", "Os 2.793 3.303 5.439", "Os 1.396 1.101 6.230", "Os 1.396 3.303 7.710", "Os 2.793 1.101 8.591", "Os 1.564 3.303 10.293", "Os 0.168 1.101 11.174", "Os 0.168 3.303 12.654", "Os 1.564 1.101 13.445", "Os 1.564 3.303 15.022", "Os 0.168 1.101 15.803", "Os 0.168 3.303 17.363", "Os 1.564 1.101 18.137", "Os 1.564 3.303 19.710", "Os 0.168 1.101 20.483"]}}, "free_path": {"highest_energy_mJ_per_m2": {"r2SCAN": 1575, "PBEsol": 1600, "RPBE": 1431, "LDA": 1632}, "agreement": "The methods agree on the sign. They span 201, or 13% of their mean size.", "its_share_of_the_vector": 0.32, "curve_r2SCAN": {"share_of_the_vector": [0.1, 0.2, 0.3, 0.32, 0.4, 0.5, 0.6, 0.7, 0.8, 0.9], "energy_mJ_per_m2": [328, 983, 1507, 1575, 1322, 1142, 1322, 1507, 983, 328], "restoring_stress_GPa": [20.76, 23.08, 12.88, 8.9, -10.93, 0.0, 10.93, -12.88, -23.08, -20.76], "expansion_along_the_normal_ang": [0.03, 0.09, 0.16, 0.17, 0.17, 0.16, 0.17, 0.16, 0.09, 0.03], "move_to_the_side_ang": [0.0, 0.0, 0.0, -0.14, -0.7, -0.76, -0.7, 0.0, 0.0, 0.0], "shortest_distance_across_the_plane_ang": ["Os–Os 2.64", "Os–Os 2.62", "Os–Os 2.62", "Os–Os 2.62", "Os–Os 2.56", "Os–Os 2.65", "Os–Os 2.56", "Os–Os 2.62", "Os–Os 2.62", "Os–Os 2.64"]}, "at_the_highest_point_r2SCAN": {"on_the_coarser_mesh_mJ_per_m2": 1565, "nearest_inequivalent_atoms": [{"element": "Os", "height_ang": -3.98, "neighbours_ang": "2 Os at 2.675, 2 Os at 2.714, 2 Os at 2.720, 2 Os at 2.725, 2 Os at 2.745, 2 Os at 2.793", "bader_charge_e": 0.0}, {"element": "Os", "height_ang": -3.19, "neighbours_ang": "2 Os at 2.663, 2 Os at 2.713, 2 Os at 2.720, 2 Os at 2.725, 2 Os at 2.752, 2 Os at 2.793", "bader_charge_e": 0.01}, {"element": "Os", "height_ang": -1.7, "neighbours_ang": "1 Os at 2.618, 2 Os at 2.663, 2 Os at 2.675, 2 Os at 2.729, 2 Os at 2.742, 2 Os at 2.793", "bader_charge_e": 0.0}, {"element": "Os", "height_ang": -0.87, "neighbours_ang": "1 Os at 2.618, 2 Os at 2.713, 2 Os at 2.729, 2 Os at 2.742, 2 Os at 2.793, 1 Os at 2.831, 1 Os at 3.059", "bader_charge_e": -0.01}], "cell_ang": [[2.793, 0.0, 0.0], [0.0, 4.404, 0.0], [0.503, 0.137, 21.271]], "atoms_ang": ["Os 2.793 3.304 0.739", "Os 1.396 1.103 1.514", "Os 1.396 3.305 3.074", "Os 2.793 1.101 3.850", "Os 2.793 3.303 5.436", "Os 1.396 1.104 6.221", "Os 1.396 3.304 7.719", "Os 2.793 1.094 8.547", "Os 1.899 3.448 10.284", "Os 0.503 1.239 11.112", "Os 0.503 3.439 12.609", "Os 1.899 1.239 13.394", "Os 1.899 3.441 14.980", "Os 0.503 1.238 15.757", "Os 0.503 3.440 17.316", "Os 1.899 1.239 18.091", "Os 1.899 3.441 19.665", "Os 0.503 1.238 20.437"]}}, "perfect_crystal_r2SCAN": {"space_group": "P6_3/mmc (194)", "unstrained_cell_to_which_the_indices_refer": {"a_ang": 2.738, "b_ang": 2.738, "c_ang": 4.318, "alpha": 90.0, "beta": 90.0, "gamma": 120.0}, "bulk_modulus_at_fixed_shape_and_sites_GPa": 427, "stress_xx_yy_zz_GPa_tension_positive": [15.6, 17.8, 0.0], "atoms": [{"element": "Os", "neighbours_ang": "2 Os at 2.704, 4 Os at 2.720, 4 Os at 2.729, 2 Os at 2.793", "bader_charge_e": 0.0}]}, "notes_on_the_results": {"doubts": ["The free path has a cusp or a jump between two of its points, so its true top may lie between them."]}, "run_times": ["r²SCAN relaxation of the perfect crystal, in the DFT code (2 atoms): 24 s on 8 vCPUs (AMD EPYC).", "a search of paths of slip on the learned potential PET-MAD (10 atoms): 45 s on 16 vCPUs (AMD EPYC).", "r²SCAN single points of the perfect crystal, in the DFT code, in which at least one calculation stopped for want of memory (18 atoms): 2,142 s on 8 vCPUs (AMD EPYC).", "r²SCAN relaxations and single points along a slip, in the DFT code, in which at least one calculation stopped for want of memory, 4 runs (18 atoms): 1,726 to 12,832 s each on 16 vCPUs (AMD EPYC, Intel Xeon, Intel Xeon 6975P-C).", "r²SCAN relaxations and single points along a slip, in the DFT code (18 atoms): 639 s on 16 vCPUs (Intel Xeon).", "PBEsol search for the perfect crystal's volume, in the DFT code (2 atoms): 12 s on 8 vCPUs (AMD EPYC).", "PBEsol single points on r²SCAN's structures, in the DFT code (18 atoms): 32 s on one H100.", "RPBE search for the perfect crystal's volume, in the DFT code (2 atoms): 15 s on 8 vCPUs (AMD EPYC).", "RPBE single points on r²SCAN's structures, in the DFT code (18 atoms): 35 s on one H100.", "LDA search for the perfect crystal's volume, in the DFT code (2 atoms): 12 s on 8 vCPUs (AMD EPYC).", "LDA single points on r²SCAN's structures, in the DFT code (18 atoms): 32 s on one H100."]}